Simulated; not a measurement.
{"formula": "Ca6PoSe5", "space_group": "C2/m", "property": "band gap", "method": {"name": "HSE06, without phonons or spin–orbit coupling, but for the values that name the coupling", "program": "dft", "known_error": "We have no test against measurement on compounds of Po or At, and in our tests on 56 of Tl, Pb or Bi, HSE06 without spin–orbit coupling missed the measured gap by 0.5 eV on average, and was usually too wide."}, "notes": ["The change that spin–orbit coupling makes to the gap is from HSE06 made self-consistent with it.", "In our tests on 16 gaps under 4 eV, HSE06 with the coupling was 0.2 eV narrower than measured on average, and it can be 1 eV narrower in an ionic crystal.", "Coordinates of k are in the reciprocal axes of the conventional cell.", "The remaining notes are on the crystal's structure and ground state.", "Nearly all the compounds of Po from which the hull is built are copies of like elements' compounds, so a missing competing phase is likelier than usual."], "values": {"band_gap_eV": 2.62, "gap_type": "indirect", "valence_top_at": "Γ", "conduction_bottom_at": "zone-boundary point k = (0.5, 0.5, −0.5)", "least_direct_gap_eV": 3.15, "least_direct_gap_at": "zone-boundary point k = (0, 1, 0)", "band_gap_with_spin_orbit_eV": 2.21, "least_direct_gap_with_spin_orbit_eV": 2.71}, "structure": {"cell": {"a": 7.368, "b": 12.753, "c": 7.359, "beta": 109.52}, "sites": [["Ca", "4i", 0.2621, 0, 0.7425], ["Ca", "8j", 0.2402, 0.3257, 0.7439], ["Po", "2a", 0, 0, 0], ["Se", "2d", 0, 0.5, 0.5], ["Se", "4g", 0, 0.3334, 0], ["Se", "4h", 0, 0.1644, 0.5]], "relaxed_in": "r²SCAN+rVV10", "starting_structure": "a guess, made by putting other elements into another crystal's structure, with its cell estimated from like compounds, by learned potentials and a fit to DFT's volumes"}, "ground_state": {"method": "r²SCAN+rVV10", "program": "dft", "energy_above_hull_meV_per_atom": 27, "band_gap_eV": 2.15, "band_gap_with_spin_orbit_eV": 1.79, "magnetic_order": "none"}, "run_times": {"this_property": ["HSE06 single point with band energies, 3 runs (12 atoms): from 27 s (18 k-points, bands at 2 k-points) to 60 s (3×3×3 k-mesh, bands at 3 k-points) on 16 vCPUs (Intel Xeon), summing to 2.0 min.", "HSE06+SOC single point with band energies (12 atoms, 18 k-points, bands at 2 k-points): 6.7 min on 32 vCPUs (Intel Xeon).", "Together these used 4.1 vCPU-hours."]}}